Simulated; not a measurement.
{"material": "P-4m2 HgCdTe₂(001) [zincblende (100)] on P6₃mc CdS(10-10)", "family": "junctions of semiconductors and insulators", "design": {"substrate": "CdS", "film": "HgCdTe2", "fit": 1}, "method": "One abrupt interface between two stoichiometric slabs in vacuum, at 0 K, with the film strained to the substrate. Indices are on the axes of each space group's standard setting. Each crystal was relaxed beforehand in r²SCAN+rVV10 in VASP. The learned potential PET-MAD ranked its faces and endings, and with D3 chose the arrangement, and but for magnetic metals and some other magnets set the film's thinning and inner displacements and each slab's far face, which DFT holds as they are. r²SCAN+rVV10 in our DFT code (PAW, 480 eV, dipole correction) relaxed up to 6 Å on each side of the interface, and the same atoms of each slab alone, for up to three pairs of endings. The values are those of the pair with the highest work of separation less the cost of its two cuts, which is the potential's less what the bare slabs gain in DFT. Band edges are those of the unstrained bulk crystals in HSE06, plus any spin–orbit shift from r²SCAN in VASP, lined up by the atoms' potentials in each slab's middle, and followed to the interface along any field there.", "check_against_measurements": {"summary": "The valence offsets were compared with published measurements on 103 pairs, whatever face was measured, and the conduction offsets on 40, many of them derived from measured gaps. They were 0.91 and 0.93 eV off (root mean square). Half of the valence offsets were within 0.38 eV, but 19 missed by over 1 eV, and the worst by 3.9 eV. Sorted afterwards, those with a face that is said to be made neutral by a partly filled plane, or with a warning of a field, did no better than predicting no change, and those with a gap of over 6 eV were about 1.2 eV off. The work and the dipole are unchecked. About a fifth of the library was added after this comparison: most of its magnets, ordered alloys and semimetals, every crystal of over 24 atoms, and those with Pr, Nd or a noble gas.", "properties": {"valence offset": {"bar": "missed, with a mean error in a change of 0.92 eV, against a bar of 0.35 and 1.76 for predicting no change", "least_change_taken_as_resolved": "0.95 eV"}, "conduction offset": {"bar": "missed, with a mean error in a change of 0.70 eV, against a bar of 0.35 and 1.42 for predicting no change", "least_change_taken_as_resolved": "0.95 eV"}}}, "warnings": ["Spin–orbit coupling may close or invert HgCdTe₂'s gap, which these edges don't allow for, so they may be out by a few tenths of an eV.", "Under this face, HgCdTe₂'s ordered cell has planes with unlike shares of Hg and Cd, where a random alloy's are alike. So its bare levels and the values belong to this ordering and ending, and needn't be the alloy's.", "HgCdTe₂ is a small ordered cell, which stands for a crystal whose mixed atoms are usually disordered. Its gap and band edges may differ from a random one's by a few tenths of an eV.", "Nothing tests how far the two crystals would react in time, or whether this interface could be grown. Other faces, endings or oxygen contents can give very different values."], "caution": "Some of these results are doubtful; see the notes after them.", "substrate": {"formula": "CdS", "space_group": "P6_3mc", "lattice_lengths_A": [4.149, 4.149, 6.761], "face": "(10-10)", "cells_in_the_ending": 1, "outer_planes_before_relaxing": "CdS, CdS at 1.2 Å", "on_the_relaxed_bare_face": "each element's outermost atom lies at a depth of 0.0 Å for S and 0.8 Å for Cd", "hse06_gap_eV": 2.19, "r2scan_rvv10_gap_without_spin_orbit_coupling_eV": 1.59, "spin_orbit_coupling_included": true, "bare_ionisation_energy_eV": 6.74, "bare_electron_affinity_eV": 4.55}, "film": {"formula": "HgCdTe2", "space_group": "P-4m2", "lattice_lengths_A": [4.609, 4.609, 6.555], "face": "(001)", "cells_in_the_ending": 2, "outer_planes_before_relaxing": "Hg, Te₂ at 1.6 Å", "on_the_relaxed_bare_face": "each element's outermost atom lies at a depth of 0.0 Å for Hg, 0.1 Å for Te and 1.8 Å for Cd", "note": "The lattice lengths are the unstrained crystal's, and the bare levels the strained film's.", "hse06_gap_eV": 0.43, "r2scan_rvv10_gap_without_spin_orbit_coupling_eV": 0.29, "spin_orbit_coupling_included": true, "bare_ionisation_energy_eV": 5.08, "bare_electron_affinity_eV": 4.64}, "fit": "4 cells of HgCdTe₂(001) on 3 of CdS(10-10), with [1-10] along [0001], in 84.2 Å² and 136 atoms; the film is strained by +3.7% and −4.5% in the plane and +0.7% along its normal", "values": {"valence_offset_eV": 0.93, "conduction_offset_eV": -0.83, "work_of_separation_J_per_m2": 0.36, "shortest_distance_across_A": 2.69, "interface_dipole_eV": -0.74, "alignment": "straddling (type I), with the lower conduction edge in HgCdTe₂ and the higher valence edge in HgCdTe₂"}, "standard_errors": {}, "definitions": {"valence_offset_eV": "The film's valence edge less the substrate's.", "conduction_offset_eV": "The film's conduction edge less the substrate's.", "work_of_separation_J_per_m2": "The energy to part the interface into two relaxed slabs, with the film still strained.", "shortest_distance_across_A": "The shortest distance between an atom of the substrate and one of the film.", "interface_dipole_eV": "How far joining raises the film's levels against the substrate's, from where a common vacuum level puts them."}, "search": ["the learned potential PET-MAD, with D3's dispersion, relaxed 32 placings, and has a work of separation of 0.33 J/m² for this one", "CdS ends, before relaxing and in one cell of its face, in CdS, CdS at 1.2 Å", "HgCdTe₂(001) is made neutral by a partly filled outer plane, and ends, before relaxing and in 2 cells of its face, in Hg, Te₂ at 1.6 Å", "HgCdTe₂'s indices are on its ordered cell's axes, and its (001) is the (100) face of its parent zincblende"], "other_endings": [], "bonding": "shortest distance across 2.69 Å (Hg–S, the film's atom first); contacts within 1.17 times their covalent radii and 0.7 Å of both atoms' shortest: Hg–S 2.4 per nm² at 2.69–2.73 Å, Te–Cd 3.6 per nm² at 3.11–3.29 Å", "structure": {"cell_A": [[0.0, 6.761, 0.0], [-12.448, 0.0, 0.0], [0.0, 0.0, 60.48]], "symbols": "Cd S Cd S Cd S Cd S Cd S Cd S Cd S Cd S Cd S Cd S Cd S Cd S Cd S Cd S Cd S Cd S Cd S Cd S Cd S Cd S Cd S Cd S Cd S Cd S Cd S Cd S Cd S Cd S Cd S Cd S Cd S Cd S Cd S Cd S Cd S Cd S Hg Te Te Cd Cd Te Te Hg Hg Te Te Cd Cd Te Te Hg Hg Te Te Cd Cd Te Te Hg Hg Te Te Cd Cd Te Te Hg Hg Te Te Cd Cd Te Te Hg Hg Te Te Cd Cd Te Te Hg Hg Te Te Cd Cd Te Te Hg Hg Te Te Cd Cd Te Te Hg", "substrate_atoms": 72, "positions_from_the_learned_potential_A": [[-6.22, 6.3, 8.3], [-6.22, 4.02, 7.55], [-8.3, 3.36, 8.79], [-8.3, 0.77, 8.94], [-4.15, 6.71, 11.36], [-4.15, 4.18, 11.25], [-6.22, 3.38, 12.48], [-6.22, 0.84, 12.48], [-6.22, 0.0, 14.88], [-6.22, 4.22, 14.88], [-8.3, 3.38, 16.07], [-8.3, 0.84, 16.07], [-4.15, 0.0, 18.47], [-4.15, 4.22, 18.47], [-6.22, 3.38, 19.67], [-6.22, 0.84, 19.67], [-6.22, 0.0, 22.06], [-6.22, 4.22, 22.06], [-8.29, 3.44, 23.3], [-8.3, 0.89, 23.2], [-4.24, 0.07, 25.65], [-4.11, 4.28, 25.64], [-6.2, 3.59, 26.86], [-6.26, 1.08, 26.76], [-2.07, 6.3, 8.3], [-2.07, 4.02, 7.55], [-4.15, 3.36, 8.79], [-4.15, 0.77, 8.94], [-12.45, 6.71, 11.36], [-12.45, 4.18, 11.25], [-2.07, 3.38, 12.48], [-2.07, 0.84, 12.48], [-2.07, 0.0, 14.88], [-2.07, 4.22, 14.88], [-4.15, 3.38, 16.07], [-4.15, 0.84, 16.07], [-0.0, 0.0, 18.47], [-0.0, 4.22, 18.47], [-2.07, 3.38, 19.67], [-2.07, 0.84, 19.67], [-2.07, 0.0, 22.06], [-2.07, 4.22, 22.06], [-4.16, 3.39, 23.25], [-4.16, 0.85, 23.23], [-12.3, 6.64, 25.5], [-12.44, 4.09, 25.74], [-2.14, 3.12, 26.68], [-2.0, 0.63, 26.58], [-10.37, 6.3, 8.3], [-10.37, 4.02, 7.55], [-12.45, 3.36, 8.79], [-12.45, 0.77, 8.94], [-8.3, 6.71, 11.36], [-8.3, 4.18, 11.25], [-10.37, 3.38, 12.48], [-10.37, 0.84, 12.48], [-10.37, 0.0, 14.88], [-10.37, 4.22, 14.88], [-12.45, 3.38, 16.07], [-12.45, 0.84, 16.07], [-8.3, 0.0, 18.47], [-8.3, 4.22, 18.47], [-10.37, 3.38, 19.67], [-10.37, 0.84, 19.67], [-10.37, 0.0, 22.06], [-10.37, 4.22, 22.06], [-0.0, 3.39, 23.29], [-12.44, 0.85, 23.18], [-8.34, 0.16, 25.6], [-8.32, 4.32, 25.71], [-10.31, 3.12, 26.71], [-10.4, 0.66, 26.89], [-10.53, 3.85, 52.93], [-6.12, 1.94, 52.81], [-8.72, 5.76, 52.81], [-10.54, 0.47, 51.14], [-7.43, 3.85, 51.08], [-9.0, 2.15, 49.46], [-5.85, 5.53, 49.46], [-10.53, 3.84, 47.8], [-7.42, 0.46, 47.8], [-5.86, 2.15, 46.15], [-8.97, 5.53, 46.15], [-10.53, 0.46, 44.5], [-7.42, 3.84, 44.5], [-8.97, 2.15, 42.86], [-5.86, 5.53, 42.86], [-10.53, 3.84, 41.2], [-7.42, 0.46, 41.2], [-5.86, 2.15, 39.54], [-8.97, 5.53, 39.54], [-10.53, 0.46, 37.9], [-7.42, 3.84, 37.9], [-8.97, 2.15, 36.25], [-5.86, 5.53, 36.25], [-10.53, 3.84, 34.6], [-7.42, 0.46, 34.6], [-5.81, 2.07, 32.92], [-8.98, 5.56, 32.95], [-10.57, 0.44, 31.26], [-7.41, 3.82, 31.42], [-9.18, 2.42, 29.72], [-5.74, 5.13, 29.52], [-7.41, 0.48, 29.16], [-4.31, 3.85, 52.93], [-12.35, 1.94, 52.81], [-2.5, 5.76, 52.81], [-4.32, 0.47, 51.14], [-1.21, 3.85, 51.08], [-2.77, 2.15, 49.46], [-12.07, 5.53, 49.46], [-4.3, 3.84, 47.8], [-1.19, 0.46, 47.8], [-12.08, 2.15, 46.15], [-2.75, 5.53, 46.15], [-4.3, 0.46, 44.5], [-1.19, 3.84, 44.5], [-2.75, 2.15, 42.86], [-12.08, 5.53, 42.86], [-4.3, 3.84, 41.2], [-1.19, 0.46, 41.2], [-12.08, 2.15, 39.54], [-2.75, 5.53, 39.54], [-4.3, 0.46, 37.9], [-1.19, 3.84, 37.9], [-2.75, 2.15, 36.25], [-12.08, 5.53, 36.25], [-4.3, 3.84, 34.6], [-1.19, 0.46, 34.6], [-12.08, 2.13, 32.96], [-2.78, 5.58, 32.93], [-4.3, 0.41, 31.14], [-1.13, 3.9, 31.39], [-2.95, 2.53, 29.66], [-11.88, 5.3, 29.62], [-1.27, 0.43, 29.17]], "relaxed_positions_A": [[-6.22, 6.3, 8.3], [-6.22, 4.02, 7.55], [-8.3, 3.36, 8.79], [-8.3, 0.77, 8.94], [-4.15, 6.71, 11.36], [-4.15, 4.18, 11.25], [-6.22, 3.38, 12.48], [-6.22, 0.84, 12.48], [-6.22, 0.0, 14.88], [-6.22, 4.22, 14.88], [-8.3, 3.38, 16.07], [-8.3, 0.84, 16.07], [-4.15, 0.0, 18.47], [-4.15, 4.22, 18.47], [-6.22, 3.38, 19.67], [-6.22, 0.84, 19.67], [-6.22, 0.0, 22.06], [-6.22, 4.22, 22.06], [-8.29, 3.44, 23.3], [-8.3, 0.89, 23.2], [-4.24, 0.07, 25.65], [-4.11, 4.28, 25.64], [-6.2, 3.59, 26.86], [-6.26, 1.08, 26.76], [-2.07, 6.3, 8.3], [-2.07, 4.02, 7.55], [-4.15, 3.36, 8.79], [-4.15, 0.77, 8.94], [-12.45, 6.71, 11.36], [-12.45, 4.18, 11.25], [-2.07, 3.38, 12.48], [-2.07, 0.84, 12.48], [-2.07, 0.0, 14.88], [-2.07, 4.22, 14.88], [-4.15, 3.38, 16.07], [-4.15, 0.84, 16.07], [0.0, 0.0, 18.47], [0.0, 4.22, 18.47], [-2.07, 3.38, 19.67], [-2.07, 0.84, 19.67], [-2.07, 0.0, 22.06], [-2.07, 4.22, 22.06], [-4.16, 3.39, 23.25], [-4.16, 0.85, 23.23], [-12.3, 6.64, 25.5], [-12.44, 4.09, 25.74], [-2.14, 3.12, 26.68], [-2.0, 0.63, 26.58], [-10.37, 6.3, 8.3], [-10.37, 4.02, 7.55], [-12.45, 3.36, 8.79], [-12.45, 0.77, 8.94], [-8.3, 6.71, 11.36], [-8.3, 4.18, 11.25], [-10.37, 3.38, 12.48], [-10.37, 0.84, 12.48], [-10.37, 0.0, 14.88], [-10.37, 4.22, 14.88], [-12.45, 3.38, 16.07], [-12.45, 0.84, 16.07], [-8.3, 0.0, 18.47], [-8.3, 4.22, 18.47], [-10.37, 3.38, 19.67], [-10.37, 0.84, 19.67], [-10.37, 0.0, 22.06], [-10.37, 4.22, 22.06], [-0.0, 3.39, 23.29], [-12.44, 0.85, 23.18], [-8.34, 0.16, 25.6], [-8.32, 4.32, 25.71], [-10.31, 3.12, 26.71], [-10.4, 0.66, 26.89], [-10.53, 3.85, 52.93], [-6.12, 1.94, 52.81], [-8.72, 5.76, 52.81], [-10.54, 0.47, 51.14], [-7.43, 3.85, 51.08], [-9.0, 2.15, 49.46], [-5.85, 5.53, 49.46], [-10.53, 3.84, 47.8], [-7.42, 0.46, 47.8], [-5.86, 2.15, 46.15], [-8.97, 5.53, 46.15], [-10.53, 0.46, 44.5], [-7.42, 3.84, 44.5], [-8.97, 2.15, 42.86], [-5.86, 5.53, 42.86], [-10.53, 3.84, 41.2], [-7.42, 0.46, 41.2], [-5.86, 2.15, 39.54], [-8.97, 5.53, 39.54], [-10.53, 0.46, 37.9], [-7.42, 3.84, 37.9], [-8.97, 2.15, 36.25], [-5.86, 5.53, 36.25], [-10.53, 3.84, 34.6], [-7.42, 0.46, 34.6], [-5.81, 2.07, 32.92], [-8.98, 5.56, 32.95], [-10.57, 0.44, 31.26], [-7.41, 3.82, 31.42], [-9.18, 2.42, 29.72], [-5.74, 5.13, 29.52], [-7.41, 0.48, 29.16], [-4.31, 3.85, 52.93], [-12.35, 1.94, 52.81], [-2.5, 5.76, 52.81], [-4.32, 0.47, 51.14], [-1.21, 3.85, 51.08], [-2.77, 2.15, 49.46], [-12.07, 5.53, 49.46], [-4.3, 3.84, 47.8], [-1.19, 0.46, 47.8], [-12.08, 2.15, 46.15], [-2.75, 5.53, 46.15], [-4.3, 0.46, 44.5], [-1.19, 3.84, 44.5], [-2.75, 2.15, 42.86], [-12.08, 5.53, 42.86], [-4.3, 3.84, 41.2], [-1.19, 0.46, 41.2], [-12.08, 2.15, 39.54], [-2.75, 5.53, 39.54], [-4.3, 0.46, 37.9], [-1.19, 3.84, 37.9], [-2.75, 2.15, 36.25], [-12.08, 5.53, 36.25], [-4.3, 3.84, 34.6], [-1.19, 0.46, 34.6], [-12.08, 2.13, 32.96], [-2.78, 5.58, 32.93], [-4.3, 0.41, 31.14], [-1.13, 3.9, 31.39], [-2.95, 2.53, 29.66], [-11.88, 5.3, 29.62], [-1.27, 0.43, 29.17]], "largest_force_eV_per_A": 0.074}, "notes_on_the_results": {"warnings": ["HgCdTe₂'s bare levels, and so the dipole, are those of its partly filled plane, and may be far from a real surface's. So may the line-up, where the crystals hardly bond.", "Alone, the slab of HgCdTe₂ has rearranged, moving an atom of Hg by 1.5 Å, much as in the joined cell. Its bare levels are that slab's, and the work is measured against it."]}, "run_times": ["structure search with the learned potential PET-MAD and D3 (136 atoms): 194 s on 16 vCPUs (AMD EPYC).", "r²SCAN+rVV10 potentials and edges of a bulk crystal in our DFT code, 2 runs (4 atoms): 4 to 5 s each on 16 vCPUs (AMD EPYC, Intel Xeon).", "HSE06 band edges of a bulk crystal in our DFT code, 2 runs (4 atoms): 8 to 23 s each on 16 vCPUs (AMD EPYC, Intel Xeon).", "r²SCAN+rVV10 relaxation of a slab in our DFT code, 3 runs (64 to 136 atoms): 46 to 305 s each on 16 vCPUs (AMD EPYC, Intel Xeon).", "r²SCAN+rVV10 single point of a slab in our DFT code, 3 runs (64 to 136 atoms): 55 to 306 s each on 16 vCPUs (Intel Xeon)."]}